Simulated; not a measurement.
{"formula": "PaSe2S", "space_group": "P2_1/m", "property": "magnetic ground state among collinear orders", "method": {"name": "r²SCAN+rVV10", "program": "dft", "known_error": "On compounds of Ce, Yb and the actinides in our tests, it told rightly whether a magnet has a net moment or is an antiferromagnet in 29 of 41, and gave moments to 30 of 43 that have no magnetic order. Its competing phases and elements may have used any of our builds. Put on one zero, their energies agreed within 0.13 meV per atom in nine of ten, but about one magnetic run in fifty ended in another state."}, "notes": ["The moments are spins alone, and a site's is that within a sphere whose radius is about 0.4 of its atom's shortest bond.", "The polarisation is averaged over about 0.1 eV.", "The values leave out spin–orbit coupling.", "Few compounds of Pa have been made, so a missing competing phase is likelier than usual."], "caution": "Some of these results are doubtful; see the notes after them.", "values": {"magnetic_order": "ferromagnetic", "kind_of_order_is_decided_in_this_method": false, "net_moment_μB_per_formula_unit": 0.27, "magnetisation_T": 0.033, "site_moments_μB": {"Pa": 0.25}, "spin_polarisation_at_fermi_level_percent": 66, "list_of_orders": [{"order": "spins opposed in none of the Pa–Pa pairs at 3.97 Å, none at 4.46 Å, none at 5.37 Å and all at 6.71 Å (0.4 μB on Pa)", "energy_meV_per_magnetic_atom": 0.0}, {"order": "parallel spins (0.4 μB on Pa)", "energy_meV_per_magnetic_atom": 0}, {"order": "spins opposed in none of the Pa–Pa pairs at 3.97 Å, all at 4.46 Å, none at 5.37 Å and none at 6.71 Å", "energy_meV_per_magnetic_atom": 4.2}, {"order": "spins opposed in all of the Pa–Pa pairs at 3.97 Å, half at 4.46 Å, none at 5.37 Å and half at 6.71 Å", "energy_meV_per_magnetic_atom": 6.7}]}, "structure": {"cell": {"a": 5.405, "b": 3.978, "c": 9.178, "beta": 98.5}, "sites": [["Pa", "2e", 0.2095, 0.25, 0.3388], ["Se", "2e", 0.0867, 0.25, 0.8283], ["Se", "2e", 0.5793, 0.25, 0.8293], ["S", "2e", 0.7375, 0.25, 0.4511]], "relaxed_in": "r²SCAN+rVV10", "starting_structure": "a guess, made by putting other elements into another crystal's structure, and relaxing or resizing it with learned potentials"}, "ground_state": {"method": "r²SCAN+rVV10", "program": "dft", "energy_above_hull_meV_per_atom": 0}, "notes_on_the_results": {"notes": ["By their coarse meshes of k-points, the list's energies can be several meV off.", "The magnetic order is undecided, since the lowest states are too close to rank with confidence. The values are for one of them. DFT often gives a metal weak moments that the real one lacks, so this one's may not be real.", "No state is clearly lower than this one, of those found from 16 collinear starts. The list's distances and energies, per Pa, are from rougher runs with fewer k-points, on the structure to which parallel spins first relaxed. With the two compared states relaxed and with the full k-points, the best other state lies 0.1 meV per Pa lower. That is so slight that parallel spins are shown by convention. The list leaves out further states, from +7.7 up.", "Its states at the Fermi level have no value with spin–orbit coupling, since the ground state and the further runs with it and without it don't all have the same net moment, which may or may not be the coupling's doing."]}}